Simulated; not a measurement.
{"series": "Core-level shifts of Si in zinc-blende AlAs", "what_changes": "its site, its partner and the charge", "about": "These values are gathered from the members' own records, and the series may have further members that aren't given here. A pair of members is compared in the methods that have both. The methods disagree on it if two put it in opposite orders, each by more than any stated margin, and it's otherwise too close to tell if one is within that margin. Signs are counted likewise. A percentage is null where the mean size is within the margin. Agreement between methods doesn't show that they're right.", "quantities": [{"quantity": "its Si 2p shift, against the line of Si_Al(+1) in the same crystal, in eV", "methods_and_checks": ["Each is a ΔSCF shift in VASP, with a whole core hole, on r²SCAN's structure in a cell of 216 sites, and is positive for a higher binding energy. A small v is a vacancy. This method missed its lab check: r²SCAN's shifts of hosts' atoms were a mean 56% off those measured for the same bonds at surfaces, at interfaces and in films, mostly too large at charged defects and too small at neutral ones, and its shifts of guests were 89% off. That of Si–H in silicon had the wrong sign, and no metal's line was checked. In our tests on a few gas molecules, the frozen core of this PAW file for Si made Si 2p shifts about 10% larger than all-electron ΔSCF's in PySCF with bonds to F or Cl, and about 20% with bonds to O. With one k-point, atoms that should be alike beside a deep defect in silicon can differ in their places and shifts, and the most shifted of them is the one given. This host has shown the same error."], "members": [{"member": "Be_Al–Si_Al(0)", "note": "The Si has 4 As at 2.38 to 2.41 Å. With the hole in the reference the far atoms feel only part of the charge that they do of a hole in the perfect crystal (72% in r²SCAN). So some charge may have fallen towards that hole, or another final state may lie close by, and this shift is less sure.", "r²SCAN": -0.36, "HSE06": -0.37, "PBEsol": -0.34}, {"member": "C_As–Si_Al(0)", "note": "The Si has 1 C at 1.90 Å and 3 As at 2.45 Å.", "r²SCAN": -0.26, "HSE06": -0.24, "PBEsol": -0.23}, {"member": "O_As–Si_Al(0)", "note": "The Si has 3 As at 2.44 Å.", "r²SCAN": -1.66, "HSE06": -1.64, "PBEsol": -1.44}, {"member": "Si_Al–H_i(0)", "note": "The Si has 1 H at 1.55 Å and 4 As at 2.39 to 2.84 Å. With the hole in the reference the far atoms feel only part of the charge that they do of a hole in the perfect crystal (72% in r²SCAN). So some charge may have fallen towards that hole, or another final state may lie close by, and this shift is less sure.", "r²SCAN": -0.76, "HSE06": -0.74, "PBEsol": -0.73}, {"member": "Si_Al–Si_Al(0), its first Si", "note": "The Si has 3 As at 2.40 Å and 3 Al at 2.94 to 2.96 Å. With the hole in the reference the far atoms feel only part of the charge that they do of a hole in the perfect crystal (72% in r²SCAN). So some charge may have fallen towards that hole, or another final state may lie close by, and this shift is less sure.", "r²SCAN": -1.67, "HSE06": -1.65, "PBEsol": -1.45}, {"member": "Si_Al–Si_Al(0), its second Si", "note": "The Si has 4 As at 2.34 to 2.41 Å. With the hole in the reference the far atoms feel only part of the charge that they do of a hole in the perfect crystal (72% in r²SCAN). So some charge may have fallen towards that hole, or another final state may lie close by, and this shift is less sure.", "r²SCAN": -0.53, "HSE06": -0.53, "PBEsol": -0.5}, {"member": "Si_Al–Te_As(0)", "note": "The Si has 3 As at 2.41 Å and 3 Al at 2.93 to 2.94 Å. With the hole in the reference the far atoms feel only part of the charge that they do of a hole in the perfect crystal (72% in r²SCAN). So some charge may have fallen towards that hole, or another final state may lie close by, and this shift is less sure.", "r²SCAN": -1.62, "HSE06": -1.59, "PBEsol": -1.41}, {"member": "Si_Al–v_Al(-2)", "note": "The Si has 4 As at 2.33 to 2.42 Å. With the hole the far atoms feel only part of the charge that they do of a hole in the perfect crystal (74% in r²SCAN). So some charge may have fallen towards that hole, or another final state may lie close by, and this shift is less sure. With the hole in the reference the far atoms feel only part of the charge that they do of a hole in the perfect crystal (72% in r²SCAN). So some charge may have fallen towards that hole, or another final state may lie close by, and this shift is less sure.", "r²SCAN": -1.11, "HSE06": -1.1, "PBEsol": -1.04}, {"member": "Si_Al–v_As(0)", "note": "The Si has 3 As at 2.46 Å. With the hole in the reference the far atoms feel only part of the charge that they do of a hole in the perfect crystal (72% in r²SCAN). So some charge may have fallen towards that hole, or another final state may lie close by, and this shift is less sure.", "r²SCAN": -1.65, "HSE06": -1.61, "PBEsol": -1.44}], "agreement": {"margin": 0.1, "all methods": {"on_each_member's_sign": {"agree": 9, "disagree": 0}, "on_each_pair's_order": {"agree": 29, "disagree": 0, "too_close_to_tell": 7}}, "HSE06 against r²SCAN": {"on_each_member's_sign": {"agree": 9, "disagree": 0}, "on_each_pair's_order": {"agree": 29, "disagree": 0, "too_close_to_tell": 7}, "mean_difference": 0.0167, "mean_absolute_difference_as_percent_of_the_mean_size": 1.8, "mean_absolute_difference_in_changes_between_members_as_percent_of_their_mean_size": 2.5}, "PBEsol against r²SCAN": {"on_each_member's_sign": {"agree": 9, "disagree": 0}, "on_each_pair's_order": {"agree": 29, "disagree": 0, "too_close_to_tell": 7}, "mean_difference": 0.116, "mean_absolute_difference_as_percent_of_the_mean_size": 10.8, "mean_absolute_difference_in_changes_between_members_as_percent_of_their_mean_size": 15.1}}}]}